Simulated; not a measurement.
{"property": "nucleation of a metal on a surface: a small cluster, flat against heaped", "metal": "Rh", "atoms": 6, "substrate": "θ-TaN(0001), with a full layer of NH in the places of the next N", "series": ["Rh clusters on θ-TaN(0001), with a full layer of NH in the places of the next N, by the number of atoms", "Clusters of 6 atoms on θ-TaN(0001), with a full layer of NH in the places of the next N, by the metal", "Clusters of 6 Rh atoms, by the substrate"], "slab": "The slab was cut from the bulk crystal, with 7 atomic layers, and Ta outermost on both sides before its top was covered. The lowest 3 are held at the bulk's places. Its cell has 108 atoms. θ-TaN has the structure of WC, and isn't the usual hexagonal phase, ε. Barrier films are mostly cubic or amorphous. The full, ordered layer is an idealised ending.", "method": "Plane-wave PAW DFT, with a dipole correction, a 3×3 k-mesh and 0.15 eV of Gaussian smearing, from which the energies are extrapolated to none. PBEsol (cutoff 510 eV) chose the structures. r²SCAN+rVV10 (510 eV) and RPBE (510 eV) relaxed those again wherever they give a value, with no wider search. All are on r²SCAN+rVV10's lattice. In the DFT code each final energy had a search for lower electronic states with collinear spins, which doesn't try every magnetic order. There is no spin–orbit, zero-point or thermal term, and no vibrations were calculated. The free atom is in each method's lowest state, which needn't be the real atom's.", "search": "The learned potentials PET-MAD-S v1.6.0 and PET-OMat-S v1.0.0 (with D3) and a third one relaxed 598 random, grown and altered starts, some of them as deep as the lone adatom, and any that split or came within 4.3 Å of its periodic image was dropped. PBEsol at 450 eV on a 2×2 k-mesh shifted off Γ began to relax 34 of their low structures, and went on with 11, of which 6 had the full settings. A potential also chose some of the relaxations' steps, but every structure here ends on DFT's own forces (at most 0.06 eV/Å, or 0.08 in the other relaxed methods).", "definitions": "A cluster is heaped if an atom sits on top of others, or stands over 1.2 Å above one and clearly further from the slab, so an upright one counts. Any other is called flat, and can be tilted, puckered or even three-dimensional. Either may be a saddle. One under which a bond of the slab has parted counts apart, as reacted. Reactions, alloying and defects weren't searched for. But for their difference, the energies are of the lower of flat and heaped, and a positive binding is a gain.", "known_errors": "This method missed our own marks against measurements. In r²SCAN+rVV10, dimers' binding on metals had a median error of 47% (0.09 eV; always guessing the measured median gives 34%), too strong in 6 of 14, with the right sign in 10 of 11 changes over 0.1 eV. Lone atoms' binding, nearly all on metals, had a median error of 26% (0.53 eV; always guessing the measured median gives 15%), too strong in 21 of 26, with the right sign in 48 of 62 changes over 0.1 eV. Whether the flat cluster of six is the lower gave the observed wetting in 50 of 59 pairs, and wrongly said 'wets' in 9 and 'does not wet' in 0, while guessing that metals alone are wetted gets 50. No nitride, silica or passivated face was among these. A search of twice the effort from another seed, on 25 random pairs of this sort, ended over 0.1 eV lower for 8 of 129 structures and as much higher for 1 (by at most 1.2 eV, or 11% of that one's binding against free atoms). It found 6 forms that the first hadn't, and missed 3. With a denser mesh (and a metal one layer thicker) or a wider sheet, the binding per atom of 12 clusters of four against free atoms moved by at most 0.09 eV (2%). Heaped less flat moved by at most 0.11 eV (10% of its mean size), but for one case whose new search missed the lowest heap, by 2.0 eV.", "doubts": ["Some of these results are doubtful; see the notes after them."], "note": "Its flat form's atoms differ in height by 1.2 Å, so that form isn't a level layer.", "energies_eV": {"heaped less flat, for the whole cluster (positive if flat is lower)": {"PBEsol": -3.1}, "binding per atom, against lone adatoms": {"PBEsol": 1.5, "r²SCAN+rVV10": 1.55, "RPBE": 2.0}, "binding of the last atom, against a lone adatom": {"PBEsol": 2.2, "r²SCAN+rVV10": 2.21, "RPBE": 2.88}, "energy per atom over the bulk metal": {"PBEsol": 2.51, "r²SCAN+rVV10": 2.42, "RPBE": 2.07}, "binding per atom, against free atoms": {"PBEsol": 4.16, "r²SCAN+rVV10": 3.36, "RPBE": 2.92}, "binding against two clusters, of 4 and 2 atoms": {"PBEsol": 3.77, "RPBE": 3.86}, "binding against two clusters, of 3 and 3 atoms": {"PBEsol": -1.59}}, "agreement_on_the_sign": {"binding per atom, against lone adatoms": "all 3 methods agree"}, "changes_of_form": ["In r²SCAN+rVV10 the flat cluster became heaped.", "In RPBE the flat cluster became heaped."], "reacted_over_the_lowest_intact_in_PBEsol_eV": -2.2, "structures_in_PBEsol": {"surface_cell_ang": [[10.15, 0.0], [-5.07, 8.79]], "flat": {"shape": "three-dimensional", "raised_atoms": 0, "distances_between_neighbours_ang": [2.31, 2.31, 2.31, 2.31, 2.32, 2.32, 2.33, 3.27, 3.27, 3.28, 3.28], "each_atom's_nearest_in_the_slab_ang": ["H 3.05, H 3.37", "H 2.11, H 2.37", "H 3.15, H 3.30, H 3.47", "H 2.04", "H 2.09", "H 2.00"], "heights_over_the_clean_slab's_highest_atom_but_H_ang": [3.87, 2.71, 3.88, 2.72, 2.97, 2.99], "largest_move_of_a_slab_atom_but_H_ang": 0.04, "bader_charge_e": -0.17, "atoms'_Hirshfeld_moments_muB": [0.7, 0.6, 0.8, 0.7, 0.7, 0.6], "moment_of_the_cell_muB": 4.5, "work_function_eV": 4.63, "binding_within_the_cluster_lifted_off_and_frozen_eV": 20.53, "binding_of_that_frozen_cluster_to_the_slab_eV": 1.35, "distance_to_its_periodic_image_ang": 5.8, "atoms_from_its_middle_ang": ["Rh 0.27 1.13 0.68", "Rh 2.23 0.74 -0.48", "Rh -0.18 -1.14 0.69", "Rh 1.77 -1.55 -0.47", "Rh -2.27 -0.73 -0.22", "Rh -1.83 1.54 -0.20"], "nearest_slab_atoms_ang": ["H -1.45 1.76 -2.15", "H 0.95 -2.36 -2.15", "H -1.52 -0.99 -2.16", "H 1.03 0.39 -2.18", "H 3.51 1.85 -2.14", "H 3.52 -0.99 -2.16", "H -3.97 0.41 -2.16", "N 1.02 -2.53 -3.20", "N 1.02 0.41 -3.23", "N -1.51 1.87 -3.22", "N -1.52 -1.07 -3.22", "H -4.04 -2.50 -2.16", "N 3.54 1.87 -3.18", "H 0.99 3.25 -2.17", "N 3.55 -1.05 -3.19"]}, "heaped": {"shape": "three-dimensional", "raised_atoms": 4, "distances_between_neighbours_ang": [2.31, 2.32, 2.39, 2.4, 2.4, 2.42, 2.44, 2.44, 2.45], "each_atom's_nearest_in_the_slab_ang": ["H 3.28", "H 2.02, N 2.16, N 2.43", "H 2.17, N 2.19, H 2.25, N 2.26, H 2.28, N 2.40", "H 3.06", "H 3.00, H 3.23", "H 2.97, H 3.08, H 3.14"], "heights_over_the_clean_slab's_highest_atom_but_H_ang": [3.98, 1.74, 1.53, 3.8, 3.66, 3.46], "largest_move_of_a_slab_atom_but_H_ang": 0.08, "bader_charge_e": 0.24, "atoms'_Hirshfeld_moments_muB": [0.9, 0.2, 0.2, 0.9, 0.8, 0.9], "moment_of_the_cell_muB": 3.9, "work_function_eV": 3.91, "binding_within_the_cluster_lifted_off_and_frozen_eV": 21.77, "binding_of_that_frozen_cluster_to_the_slab_eV": 3.21, "distance_to_its_periodic_image_ang": 6.8, "atoms_from_its_middle_ang": ["Rh -1.26 -0.86 0.95", "Rh -0.40 -1.30 -1.29", "Rh -0.02 1.05 -1.50", "Rh -0.87 1.42 0.77", "Rh 1.08 -1.28 0.63", "Rh 1.47 0.98 0.43"], "nearest_slab_atoms_ang": ["H -2.21 -1.79 -2.04", "N -1.71 -1.69 -2.97", "H -2.10 1.33 -2.03", "N 0.95 -0.23 -3.00", "H 1.08 2.95 -1.98", "N -1.71 1.25 -2.99", "H 1.60 -0.40 -2.19", "N 0.87 2.73 -2.97", "H 0.97 -3.21 -1.97", "Ta 0.02 1.24 -4.25", "N 0.88 -3.18 -3.00", "Ta 0.01 -1.69 -4.23", "H 3.34 1.22 -2.01"]}, "reacted": {"shape": "three-dimensional", "distances_between_neighbours_ang": [2.37, 2.42, 2.47, 2.47, 2.5, 2.5, 2.54, 2.55, 2.58, 3.04], "each_atom's_nearest_in_the_slab_ang": ["H 1.67, N 1.88", "N 1.90, H 1.93", "H 1.76", "H 1.68", "H 1.77, N 1.99, N 2.08", "H 1.79, N 2.05, N 2.34"], "heights_over_the_clean_slab's_highest_atom_but_H_ang": [1.74, 1.59, 3.22, 3.73, 1.49, 1.58], "slab_bonds_parted": {"H–N": 3}, "largest_move_of_a_slab_atom_but_H_ang": 0.12, "bader_charge_e": 1.37, "atoms'_Hirshfeld_moments_muB": [0.0, 0.0, 0.0, 0.0, 0.0, 0.0], "moment_of_the_cell_muB": 0.0, "work_function_eV": 4.08, "distance_to_its_periodic_image_ang": 6.3, "atoms_from_its_middle_ang": ["Rh -1.08 1.74 -0.49", "Rh 1.40 1.19 -0.63", "Rh -0.82 -0.10 1.00", "Rh 1.55 -0.02 1.51", "Rh -1.78 -1.63 -0.73", "Rh 0.73 -1.18 -0.65"], "nearest_slab_atoms_ang": ["H 0.23 2.42 0.29", "H 1.67 -1.55 0.83", "H -2.28 -1.08 0.87", "N -0.57 1.96 -2.28", "N 2.08 0.52 -2.28", "N -0.58 -1.06 -2.21", "N -3.10 -2.42 -2.13", "H 2.23 -2.69 -1.17", "N 1.99 -2.46 -2.16", "H -3.54 -3.04 -1.41", "H 2.06 3.45 -1.18", "H -3.22 0.45 -1.19", "H -0.56 -3.89 -1.21", "H -3.19 3.42 -1.19", "N 2.02 3.43 -2.21", "Ta 1.15 -0.96 -3.42", "Ta -1.41 -2.48 -3.45", "Ta 1.13 1.95 -3.44", "N -3.14 0.53 -2.22", "N -0.54 -3.96 -2.23", "N -3.13 3.41 -2.21", "H -0.58 4.82 -1.19", "Ta -1.39 0.47 -3.44", "H 4.51 1.95 -1.21"]}}, "lone_adatom": {"binding_against_the_free_atom_eV": {"PBEsol": 2.66, "r²SCAN+rVV10": 1.82, "RPBE": 0.92}, "in_PBEsol": {"each_atom's_nearest_in_the_slab_ang": ["N 1.98, N 1.98, N 1.98"], "heights_over_the_clean_slab's_highest_atom_but_H_ang": [0.88], "largest_move_of_a_slab_atom_but_H_ang": 0.17, "bader_charge_e": 0.25, "atoms'_Hirshfeld_moments_muB": [0.0], "moment_of_the_cell_muB": 0.0, "work_function_eV": 2.9}}, "free_atom's_unpaired_electrons": {"PBEsol": 3.0, "r²SCAN+rVV10": 3.0, "RPBE": 3.0}, "bulk_metal_cohesive_energy_eV": {"PBEsol": 6.67, "r²SCAN+rVV10": 5.79, "RPBE": 4.99}, "clean_slab_in_PBEsol": {"work_function_eV": 2.85}, "other_runs": "Those of the lone adatom, the clean slab and the other references are in this pair's record of two atoms, and each smaller cluster's in its own.", "notes_on_the_results": {"doubts": ["The flat cluster rests on top of the surface's caps, 1.2 Å higher than the foot of the heaped one, which reaches between them, so heaped less flat isn't a preference of shape. Starts at the lone adatom's depth left no lower intact flat one, though a flat one between them may have been missed.", "The lowest cluster of 3 lies at another depth than this size's, by over 1.5 Å. So a binding that counts from such a one includes a change of place, and can be large and of either sign.", "The lone adatom is only metastable. A separate search found one that stretches or opens a bond of the surface, and is more strongly bound by 1.13 eV in r²SCAN+rVV10 (38% of its binding) and 1.36 eV in RPBE (60% of its binding).", "With 2, 4, 5 and 6 Rh a reacted structure lies lower in PBEsol, so the intact ones that the energies use are only metastable.", "The program questioned the state or energy of the lone adatom in r²SCAN+rVV10 (lower_energy_magnetic_state), the flat cluster of 5 in r²SCAN+rVV10 (lower_energy_magnetic_state), the heaped cluster of 5 in r²SCAN+rVV10 (lower_energy_magnetic_state, unconfirmed_state), the flat cluster in PBEsol (unconfirmed_state), the flat cluster in r²SCAN+rVV10 (lower_energy_magnetic_state), the heaped cluster in r²SCAN+rVV10 (lower_energy_magnetic_state) and the clean slab in r²SCAN+rVV10 (lower_energy_magnetic_state).", "The clean slab is magnetic in r²SCAN+rVV10, which may be an artefact, and the energies there include whatever of that magnetism the metal quenches."]}, "run_times": ["relaxations with a learned potential, and not DFT, 5 runs (114 atoms): 1 to 34 s each on one shared H100.", "search for a cluster's structures on the learned potential PET-MAD-S v1.6.0 (114 atoms): 560 s on 8 vCPUs (Intel Xeon).", "search for a cluster's structures on the learned potential PET-OMat-S v1.0.0 (114 atoms): 644 s on 8 vCPUs (AMD EPYC).", "PBEsol points of a first look at a cluster, in the DFT code, 9 runs (114 atoms): 103 to 236 s each on 16 vCPUs (AMD EPYC, Intel Xeon).", "PBEsol points of a first look at a cluster (first steps chosen on PET-MAD-S v1.6.0, corrected to them), in the DFT code, 7 runs (114 atoms): 133 to 348 s each on 16 vCPUs (AMD EPYC, Intel Xeon).", "PBEsol points of a first look at a cluster (first steps chosen on PET-OMat-S v1.0.0, corrected to them), in the DFT code, 8 runs (114 atoms): 111 to 246 s each on 16 vCPUs (AMD EPYC, Intel Xeon).", "PBEsol points that relax a cluster (first steps chosen on PET-MAD-S v1.6.0, corrected to them), in the DFT code, 3 runs (114 atoms): 93 to 428 s each on 16 vCPUs (AMD EPYC).", "PBEsol points that relax a cluster (first steps chosen on PET-OMat-S v1.0.0, corrected to them), in the DFT code, 3 runs (114 atoms): 182 to 592 s each on 16 vCPUs (AMD EPYC, Intel Xeon).", "PBEsol points that relax a cluster, with the search for lower states (first steps chosen on PET-MAD-S v1.6.0, corrected to them), in the DFT code, 4 runs (114 atoms): 478 to 858 s each on 32 vCPUs (AMD EPYC, Intel Xeon).", "PBEsol points that relax a cluster, with the search for lower states (first steps chosen on PET-OMat-S v1.0.0, corrected to them), in the DFT code (114 atoms): 1,004 s on 32 vCPUs (AMD EPYC).", "search for a cluster's structures at the lone adatom's depth, on the learned potential PET-MAD-S v1.6.0, 3 runs (114 atoms): 215 to 347 s each on 16 vCPUs (AMD EPYC).", "search for a cluster's structures at the lone adatom's depth, on the learned potential PET-OMat-S v1.0.0, 3 runs (114 atoms): 128 to 198 s each on 16 vCPUs (AMD EPYC, Intel Xeon).", "PBEsol points of a first look at a cluster (first steps chosen on PET-MAD-S v1.6.0, corrected to them), in the DFT code, 5 runs (114 atoms): 26 to 32 s each on one H100.", "PBEsol points of a first look at a cluster (first steps chosen on PET-OMat-S v1.0.0, corrected to them), in the DFT code, 5 runs (114 atoms): 21 to 28 s each on one H100.", "PBEsol points that relax a cluster (first steps chosen on PET-OMat-S v1.0.0, corrected to them), in the DFT code (114 atoms): 23 s on one H100.", "PBEsol points that relax a cluster (first steps chosen on PET-MAD-S v1.6.0, corrected to them), in the DFT code (114 atoms): 43 s on one H100.", "PBEsol points that relax a cluster, with the search for lower states (first steps chosen on PET-MAD-S v1.6.0, corrected to them), in the DFT code (114 atoms): 75 s on one H100.", "r²SCAN+rVV10 points that relax a cluster, with the search for lower states (first steps chosen on PET-OMat-S v1.0.0, corrected to them), in the DFT code (114 atoms): 6,258 s on 32 vCPUs (AMD EPYC).", "RPBE points that relax a cluster, with the search for lower states (first steps chosen on PET-OMat-S v1.0.0, corrected to them), in the DFT code (114 atoms): 1,796 s on 32 vCPUs (AMD EPYC).", "PBEsol single points of a cluster lifted off its slab, with the search for lower states, in the DFT code, 2 runs (6 atoms): 54 to 116 s each on 8 vCPUs (AMD EPYC).", "r²SCAN+rVV10 points that relax a cluster, with the search for lower states (first steps chosen on PET-MAD-S v1.6.0, corrected to them), in the DFT code (114 atoms): 1,889 s on 32 vCPUs (AMD EPYC).", "RPBE points that relax a cluster, with the search for lower states (first steps chosen on PET-MAD-S v1.6.0, corrected to them), in the DFT code (114 atoms): 794 s on 32 vCPUs (AMD EPYC)."]}